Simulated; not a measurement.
{"material": "P2/c InTaO₄(110) on Fm-3m ZrO₂(110)", "family": "junctions of semiconductors and insulators", "design": {"substrate": "ZrO2 Fm-3m", "film": "InTaO4", "fit": 1}, "method": "One abrupt interface between two stoichiometric slabs in vacuum, at 0 K, with the film strained to the substrate. Indices are on the axes of each space group's standard setting. Each crystal was relaxed beforehand in r²SCAN+rVV10 in VASP. The learned potential PET-MAD ranked its faces and endings, and with D3 chose the arrangement, and but for magnetic metals and some other magnets set the film's thinning and inner displacements and each slab's far face, which DFT holds as they are. r²SCAN+rVV10 in our DFT code (PAW, 480 eV, dipole correction) relaxed up to 6 Å on each side of the interface, and the same atoms of each slab alone, for up to three pairs of endings. The values are those of the pair with the highest work of separation less the cost of its two cuts, which is the potential's less what the bare slabs gain in DFT. Band edges are those of the unstrained bulk crystals in HSE06, plus any spin–orbit shift from r²SCAN in VASP, lined up by the atoms' potentials in each slab's middle, and followed to the interface along any field there.", "check_against_measurements": {"summary": "The valence offsets were compared with published measurements on 103 pairs, whatever face was measured, and the conduction offsets on 40, many of them derived from measured gaps. They were 0.91 and 0.93 eV off (root mean square). Half of the valence offsets were within 0.38 eV, but 19 missed by over 1 eV, and the worst by 3.9 eV. Sorted afterwards, those with a face that is said to be made neutral by a partly filled plane, or with a warning of a field, did no better than predicting no change, and those with a gap of over 6 eV were about 1.2 eV off. The work and the dipole are unchecked. About a fifth of the library was added after this comparison: most of its magnets, ordered alloys and semimetals, every crystal of over 24 atoms, and those with Pr, Nd or a noble gas.", "properties": {"valence offset": {"bar": "missed, with a mean error in a change of 0.92 eV, against a bar of 0.35 and 1.76 for predicting no change", "least_change_taken_as_resolved": "0.95 eV"}, "conduction offset": {"bar": "missed, with a mean error in a change of 0.70 eV, against a bar of 0.35 and 1.42 for predicting no change", "least_change_taken_as_resolved": "0.95 eV"}}}, "known_limit": "Our DFT code often warns that a k-mesh, which is shifted off Γ, lacks the crystal's symmetry. For 107 bulk crystals with that warning, the HSE06 gaps were within 0.1 eV of VASP's. Its effect on the slabs is untested.", "warnings": ["Nothing tests how far the two crystals would react in time, or whether this interface could be grown. Other faces, endings or oxygen contents can give very different values."], "substrate": {"formula": "ZrO2", "space_group": "Fm-3m", "lattice_lengths_A": [5.081, 5.081, 5.081], "face": "(110)", "cells_in_the_ending": 1, "outer_planes_before_relaxing": "ZrO₂, ZrO₂ at 1.8 Å", "on_the_relaxed_bare_face": "each element's outermost atom lies at a depth of 0.0 Å for O and 0.3 Å for Zr", "hse06_gap_eV": 5.0, "r2scan_rvv10_gap_without_spin_orbit_coupling_eV": 3.89, "spin_orbit_coupling_included": true, "bare_ionisation_energy_eV": 6.54, "bare_electron_affinity_eV": 1.55}, "film": {"formula": "InTaO4", "space_group": "P2/c", "lattice_lengths_A": [4.837, 5.782, 5.162], "face": "(110)", "cells_in_the_ending": 1, "outer_planes_before_relaxing": "InTaO₂, O₂ at 0.8 Å, O₂ at 2.0 Å, InTaO₂ at 2.7 Å", "on_the_relaxed_bare_face": "each element's outermost atom lies at a depth of 0.0 Å for O, 0.7 Å for In and 0.8 Å for Ta", "note": "The lattice lengths are the unstrained crystal's, and the bare levels the strained film's.", "hse06_gap_eV": 5.36, "r2scan_rvv10_gap_without_spin_orbit_coupling_eV": 4.31, "spin_orbit_coupling_included": true, "bare_ionisation_energy_eV": 8.41, "bare_electron_affinity_eV": 3.05}, "fit": "1 cell of InTaO₄(110) on 2 of ZrO₂(110), with [001] along [001], in 36.5 Å² and 126 atoms; the film is strained by −1.4% and −4.8% in the plane and +3.6% along its normal", "values": {"valence_offset_eV": -0.57, "conduction_offset_eV": -0.21, "work_of_separation_J_per_m2": 3.02, "shortest_distance_across_A": 2.0, "interface_dipole_eV": 1.29, "alignment": "staggered (type II), with the lower conduction edge in InTaO₄ and the higher valence edge in ZrO₂"}, "standard_errors": {}, "definitions": {"valence_offset_eV": "The film's valence edge less the substrate's.", "conduction_offset_eV": "The film's conduction edge less the substrate's.", "work_of_separation_J_per_m2": "The energy to part the interface into two relaxed slabs, with the film still strained.", "shortest_distance_across_A": "The shortest distance between an atom of the substrate and one of the film.", "interface_dipole_eV": "How far joining raises the film's levels against the substrate's, from where a common vacuum level puts them."}, "search": ["the learned potential PET-MAD, with D3's dispersion, relaxed 32 placings, and has a work of separation of 2.99 J/m² for this one", "ZrO₂ ends, before relaxing and in one cell of its face, in ZrO₂, ZrO₂ at 1.8 Å", "InTaO₄ ends, before relaxing and in one cell of its face, in InTaO₂, O₂ at 0.8 Å, O₂ at 2.0 Å, InTaO₂ at 2.7 Å"], "other_endings": [], "bonding": "shortest distance across 2.00 Å (Ta–O, the film's atom first); contacts within 1.17 times their covalent radii and 0.7 Å of both atoms' shortest: Ta–O 5.5 per nm² at 2.00–2.21 Å, O–Zr 11.0 per nm² at 2.06–2.47 Å, In–O 5.5 per nm² at 2.14–2.31 Å", "structure": {"cell_A": [[0.0, 5.081, 0.0], [-7.185, 0.0, 0.0], [0.0, 0.0, 51.2]], "symbols": "Zr O O Zr O O Zr O O Zr O O Zr O O Zr O O Zr O O Zr O O Zr O O Zr O O Zr O O Zr O O Zr O O Zr O O Zr O O Zr O O Zr O O Zr O O Zr O O Zr O O Zr O O Zr O O O O Ta In O O O O In Ta O O O O Ta In O O O O In Ta O O O O Ta In O O O O In Ta O O O O Ta In O O O O In Ta O O O O Ta In O O O O In Ta O O", "substrate_atoms": 66, "positions_from_the_learned_potential_A": [[-3.59, 5.08, 6.81], [-1.8, 1.23, 6.54], [-1.8, 3.86, 6.54], [-1.79, 2.54, 8.2], [-3.59, 3.8, 8.38], [-3.59, 1.27, 8.38], [-3.59, 0.0, 10.25], [-1.8, 1.27, 10.17], [-1.8, 3.82, 10.17], [-1.8, 2.54, 11.96], [-3.59, 3.81, 11.96], [-3.59, 1.27, 11.96], [-3.59, 0.0, 13.76], [-1.8, 1.27, 13.76], [-1.8, 3.81, 13.76], [-1.8, 2.54, 15.55], [-3.59, 3.81, 15.55], [-3.59, 1.27, 15.55], [-3.59, 0.0, 17.35], [-1.8, 1.27, 17.35], [-1.8, 3.81, 17.35], [-1.8, 2.54, 19.15], [-3.59, 3.81, 19.15], [-3.59, 1.27, 19.15], [-3.57, 0.02, 20.91], [-1.7, 1.33, 21.04], [-1.88, 3.89, 20.88], [-1.73, 2.53, 22.76], [-3.45, 3.66, 22.95], [-3.77, 1.09, 22.69], [-3.48, 5.02, 24.56], [-1.93, 1.31, 24.41], [-1.51, 3.92, 24.72], [-7.18, 5.08, 6.81], [-5.39, 1.23, 6.54], [-5.39, 3.86, 6.54], [-5.39, 2.54, 8.2], [-7.18, 3.8, 8.38], [-7.18, 1.27, 8.38], [-0.0, 0.0, 10.25], [-5.39, 1.27, 10.17], [-5.39, 3.82, 10.17], [-5.39, 2.54, 11.96], [0.0, 3.81, 11.96], [0.0, 1.27, 11.96], [0.0, 0.0, 13.76], [-5.39, 1.27, 13.76], [-5.39, 3.81, 13.76], [-5.39, 2.54, 15.55], [0.0, 3.81, 15.55], [0.0, 1.27, 15.55], [0.0, 0.0, 17.35], [-5.39, 1.27, 17.35], [-5.39, 3.81, 17.35], [-5.39, 2.54, 19.15], [0.0, 3.81, 19.15], [0.0, 1.27, 19.15], [-7.16, 5.07, 20.97], [-5.47, 1.34, 20.87], [-5.26, 3.86, 21.03], [-5.34, 2.54, 22.73], [-0.05, 3.61, 22.48], [-6.96, 1.12, 22.93], [-7.12, 0.15, 24.74], [-5.05, 1.3, 24.92], [-5.59, 3.83, 24.39], [-5.55, 0.65, 44.61], [-1.71, 0.06, 44.66], [-0.01, 0.1, 43.85], [-3.62, 0.41, 43.93], [-6.77, 3.46, 43.46], [-3.0, 2.26, 43.3], [-0.28, 0.94, 42.21], [-4.0, 4.52, 42.08], [-6.67, 2.8, 41.5], [-3.1, 2.87, 41.58], [-1.4, 3.63, 41.29], [-4.86, 1.91, 41.22], [-2.67, 1.25, 40.44], [-6.14, 4.54, 40.33], [-4.47, 0.31, 40.09], [-0.92, 0.23, 40.09], [-3.51, 3.79, 39.63], [-7.14, 2.03, 39.44], [-4.6, 1.03, 38.37], [-1.03, 4.4, 38.19], [-3.64, 2.83, 37.74], [-0.07, 2.78, 37.73], [-5.58, 3.61, 37.48], [-1.87, 1.84, 37.42], [-6.89, 1.2, 36.57], [-3.18, 4.51, 36.51], [-1.5, 0.25, 36.25], [-5.12, 0.21, 36.24], [-0.54, 3.72, 35.8], [-4.16, 2.01, 35.62], [-1.64, 0.96, 34.53], [-5.26, 4.34, 34.34], [-0.68, 2.76, 33.9], [-4.3, 2.72, 33.89], [-2.62, 3.54, 33.64], [-6.1, 1.77, 33.58], [-3.93, 1.13, 32.72], [-0.22, 4.45, 32.67], [-5.73, 0.19, 32.41], [-2.16, 0.14, 32.4], [-4.76, 3.65, 31.96], [-1.2, 1.94, 31.77], [-5.86, 0.92, 30.7], [-2.3, 4.28, 30.51], [-4.87, 2.71, 30.07], [-1.31, 2.68, 30.06], [-6.82, 3.5, 29.81], [-3.11, 1.71, 29.74], [-0.95, 1.11, 28.86], [-4.43, 4.4, 28.84], [-2.75, 0.13, 28.57], [-6.36, 0.14, 28.58], [-1.76, 3.61, 28.16], [-5.3, 1.91, 27.99], [-2.89, 0.76, 26.81], [-6.53, 4.27, 26.7], [-1.86, 2.57, 26.33], [-5.47, 2.7, 26.29], [-3.73, 3.48, 26.06], [-0.01, 1.71, 26.07]], "relaxed_positions_A": [[-3.59, 5.08, 6.81], [-1.8, 1.23, 6.54], [-1.8, 3.86, 6.54], [-1.79, 2.54, 8.2], [-3.59, 3.8, 8.38], [-3.59, 1.27, 8.38], [-3.59, 0.0, 10.25], [-1.8, 1.27, 10.17], [-1.8, 3.82, 10.17], [-1.8, 2.54, 11.96], [-3.59, 3.81, 11.96], [-3.59, 1.27, 11.96], [-3.59, 0.0, 13.76], [-1.8, 1.27, 13.76], [-1.8, 3.81, 13.76], [-1.8, 2.54, 15.55], [-3.59, 3.81, 15.55], [-3.59, 1.27, 15.55], [-3.59, 0.0, 17.35], [-1.8, 1.27, 17.35], [-1.8, 3.81, 17.35], [-1.8, 2.54, 19.15], [-3.59, 3.81, 19.15], [-3.59, 1.27, 19.15], [-3.57, 0.03, 20.92], [-1.7, 1.33, 21.04], [-1.88, 3.89, 20.88], [-1.73, 2.53, 22.76], [-3.45, 3.66, 22.95], [-3.77, 1.1, 22.69], [-3.49, 5.01, 24.57], [-1.93, 1.3, 24.41], [-1.51, 3.91, 24.72], [-7.18, 5.08, 6.81], [-5.39, 1.23, 6.54], [-5.39, 3.86, 6.54], [-5.39, 2.54, 8.2], [-7.18, 3.8, 8.38], [-7.18, 1.27, 8.38], [-0.0, 0.0, 10.25], [-5.39, 1.27, 10.17], [-5.39, 3.82, 10.17], [-5.39, 2.54, 11.96], [0.0, 3.81, 11.96], [0.0, 1.27, 11.96], [0.0, 0.0, 13.76], [-5.39, 1.27, 13.76], [-5.39, 3.81, 13.76], [-5.39, 2.54, 15.55], [0.0, 3.81, 15.55], [0.0, 1.27, 15.55], [0.0, 0.0, 17.35], [-5.39, 1.27, 17.35], [-5.39, 3.81, 17.35], [-5.39, 2.54, 19.15], [0.0, 3.81, 19.15], [0.0, 1.27, 19.15], [-7.16, 5.06, 20.97], [-5.47, 1.34, 20.88], [-5.27, 3.86, 21.03], [-5.35, 2.54, 22.73], [-0.05, 3.61, 22.49], [-6.96, 1.12, 22.93], [-7.13, 0.15, 24.74], [-5.05, 1.3, 24.92], [-5.59, 3.83, 24.39], [-5.56, 0.66, 44.63], [-1.72, 0.07, 44.68], [-0.02, 0.11, 43.86], [-3.63, 0.42, 43.95], [-6.77, 3.47, 43.48], [-3.0, 2.27, 43.32], [-0.28, 0.95, 42.22], [-4.01, 4.53, 42.1], [-6.68, 2.81, 41.52], [-3.1, 2.88, 41.6], [-1.4, 3.64, 41.31], [-4.87, 1.92, 41.24], [-2.67, 1.26, 40.46], [-6.15, 4.55, 40.35], [-4.48, 0.32, 40.11], [-0.93, 0.24, 40.11], [-3.52, 3.8, 39.65], [-7.14, 2.04, 39.46], [-4.61, 1.04, 38.39], [-1.04, 4.41, 38.2], [-3.64, 2.84, 37.76], [-0.08, 2.79, 37.75], [-5.59, 3.62, 37.5], [-1.88, 1.85, 37.44], [-6.89, 1.21, 36.58], [-3.18, 4.52, 36.53], [-1.5, 0.26, 36.27], [-5.13, 0.22, 36.26], [-0.54, 3.73, 35.82], [-4.16, 2.02, 35.63], [-1.65, 0.97, 34.55], [-5.27, 4.35, 34.36], [-0.69, 2.77, 33.92], [-4.31, 2.73, 33.91], [-2.63, 3.55, 33.66], [-6.11, 1.78, 33.6], [-3.93, 1.14, 32.74], [-0.22, 4.46, 32.69], [-5.73, 0.2, 32.43], [-2.17, 0.15, 32.42], [-4.77, 3.66, 31.98], [-1.21, 1.95, 31.79], [-5.87, 0.93, 30.71], [-2.3, 4.29, 30.52], [-4.88, 2.72, 30.08], [-1.31, 2.69, 30.08], [-6.82, 3.51, 29.82], [-3.11, 1.71, 29.76], [-0.95, 1.12, 28.87], [-4.43, 4.41, 28.84], [-2.76, 0.14, 28.58], [-6.36, 0.14, 28.59], [-1.76, 3.61, 28.17], [-5.3, 1.91, 27.99], [-2.89, 0.77, 26.82], [-6.53, 4.27, 26.69], [-1.86, 2.57, 26.34], [-5.47, 2.7, 26.29], [-3.73, 3.48, 26.07], [-0.01, 1.71, 26.07]], "largest_force_eV_per_A": 0.017}, "run_times": ["structure search with the learned potential PET-MAD and D3 (126 atoms): 617 s on 16 vCPUs (AMD EPYC).", "r²SCAN+rVV10 potentials and edges of a bulk crystal in our DFT code, 2 runs (3 to 12 atoms): 3 to 5 s each on 16 vCPUs (AMD EPYC).", "HSE06 band edges of a bulk crystal in our DFT code, 2 runs (3 to 12 atoms): 7 to 8 s each on 16 vCPUs (AMD EPYC, Intel Xeon).", "r²SCAN+rVV10 relaxation of a slab in our DFT code, 3 runs (60 to 126 atoms): 48 to 357 s each on 16 vCPUs (Intel Xeon).", "r²SCAN+rVV10 single point of a slab in our DFT code, 3 runs (60 to 126 atoms): 56 to 250 s each on 16 vCPUs (Intel Xeon)."]}